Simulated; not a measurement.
{"material": "Fm-3m YSe(100) on I4/mmm BaO₂(001)", "family": "metals on semiconductors and insulators", "design": {"substrate": "BaO2", "film": "YSe", "fit": 1}, "method": "One abrupt interface between two stoichiometric slabs in vacuum, at 0 K, with the film strained to the substrate. Indices are on the axes of each space group's standard setting. Each crystal was relaxed beforehand in r²SCAN+rVV10 in VASP. The learned potential PET-MAD ranked its faces and endings, and with D3 chose the arrangement, and but for magnetic metals and some other magnets set the film's thinning and inner displacements and each slab's far face, which DFT holds as they are. r²SCAN+rVV10 in our DFT code (PAW, 480 eV, dipole correction) relaxed up to 6 Å on each side of the interface, and the same atoms of each slab alone, for up to three pairs of endings. The values are those of the pair with the highest work of separation less the cost of its two cuts, which is the potential's less what the bare slabs gain in DFT. Band edges are those of the unstrained bulk crystals in HSE06, plus any spin–orbit shift from r²SCAN in VASP, lined up by the atoms' potentials in each slab's middle, and followed to the interface along any field there.", "check_against_measurements": {"summary": "The barriers were compared with published measurements on 249 pairs, whatever face was measured and with a pair's two barriers related by its measured gap, and were 0.45 eV off for electrons and 0.53 for holes (root mean square), with the largest misses on wide gaps. Their differences between two substrates under one metal beat predicting none, though for electrons only narrowly without the gaps of over 5 eV, but those between two metals on one substrate didn't: they were 0.44 eV off against 0.38, though 70% of those measured at 0.2 eV or more had the right sign. The works were compared with those of 62 pairs, mostly from liquid drops on ceramics or glass and then raised by 28% (the median by which the solid metals' calculated surface energies exceed their liquids' measured surface tensions), and were 0.76 J/m² too high on average, most of all on nitrides, SiC and diamond, and their differences were worse than predicting none (1.04 against 0.54 J/m²). The dipole is unchecked. Where two metals' barriers were calculated to differ by 0.65 eV or more, the measured difference was typically a third of that, so a ranking of metals is the calculation's, and may not hold in real contacts. The 25 electron barriers that were calculated at 0.6 eV or less, with 1.5 eV or more for holes, were 0.5 eV too low on average. About a fifth of the library was added after this comparison: most of its magnets, ordered alloys and semimetals, every crystal of over 24 atoms, and those with Pr, Nd or a noble gas. Eleven electron barriers with those metals, seven of them Cr's, were then 0.77 eV off, or 0.43 without Cr on BN, which was 2.2 eV too low. Three more were stopped unfinished.", "properties": {"electron barrier": {"bar": "missed, with an error in a change of substrate of 0.63 eV, against a bar of 0.40 and 1.31 for predicting no change", "least_change_taken_as_resolved": "0.65 eV"}, "hole barrier": {"bar": "missed, with an error in a change of substrate of 0.80 eV, against a bar of 0.40 and 1.71 for predicting no change", "least_change_taken_as_resolved": "0.8 eV"}}, "failed": {"a barrier's change between two metals on one substrate": "an error of 0.44 eV, against a bar of 0.40 and 0.38 for predicting no change", "work of separation": "an error in a change of 1.04 J/m², against a bar of 0.45 and 0.54 for predicting no change"}}, "known_limit": "Against measurements of liquid metals on crystals with a gap, this method's works of separation did worse than predicting no change. They are those of ideal, clean faces, and can be many times the measured ones, above all on diamond, SiC and nitrides. Our DFT code often warns that a k-mesh, which is shifted off Γ, lacks the crystal's symmetry. For 107 bulk crystals with that warning, the HSE06 gaps were within 0.1 eV of VASP's. Its effect on the slabs is untested.", "warnings": ["Nothing tests how far the two crystals would react in time, or whether this interface could be grown. Other faces, endings or oxygen contents can give very different values."], "caution": "Some of these results are doubtful; see the notes after them.", "substrate": {"formula": "BaO2", "space_group": "I4/mmm", "lattice_lengths_A": [3.79, 3.79, 6.813], "face": "(001)", "cells_in_the_ending": 1, "outer_planes_before_relaxing": "O, Ba at 0.7 Å, O at 1.5 Å", "on_the_relaxed_bare_face": "each element's outermost atom lies at a depth of 0.0 Å for O and 0.8 Å for Ba", "hse06_gap_eV": 3.86, "r2scan_rvv10_gap_without_spin_orbit_coupling_eV": 2.68, "spin_orbit_coupling_included": true, "bare_ionisation_energy_eV": 5.54, "bare_electron_affinity_eV": 1.68}, "film": {"formula": "YSe", "space_group": "Fm-3m", "lattice_lengths_A": [5.742, 5.742, 5.742], "face": "(100)", "cells_in_the_ending": 1, "outer_planes_before_relaxing": "YSe, YSe at 2.9 Å", "on_the_relaxed_bare_face": "each element's outermost atom lies at a depth of 0.0 Å for Se and 0.3 Å for Y", "note": "The lattice lengths are the unstrained crystal's, and the bare levels the strained film's.", "bare_work_function_eV": 2.51}, "fit": "4 cells of YSe(100) on 5 of BaO₂(001), with [01-1] along [120], in 71.8 Å² and 130 atoms; the film is strained by +4.4% and +4.4% in the plane and −1.1% along its normal", "values": {"electron_barrier_eV": 2.29, "hole_barrier_eV": 1.57, "work_of_separation_J_per_m2": 3.23, "shortest_distance_across_A": 1.9, "interface_dipole_eV": -1.46}, "standard_errors": {}, "definitions": {"electron_barrier_eV": "The substrate's conduction edge less the Fermi level.", "hole_barrier_eV": "The Fermi level less the substrate's valence edge.", "work_of_separation_J_per_m2": "The energy to part the interface into two relaxed slabs, with the film still strained.", "shortest_distance_across_A": "The shortest distance between an atom of the substrate and one of the film.", "interface_dipole_eV": "How far joining raises the film's levels against the substrate's, from where a common vacuum level puts them."}, "search": ["the learned potential PET-MAD, with D3's dispersion, relaxed 32 placings, and has a work of separation of 3.17 J/m² for this one", "BaO₂ ends, before relaxing and in one cell of its face, in O, Ba at 0.7 Å, O at 1.5 Å", "YSe ends, before relaxing and in one cell of its face, in YSe, YSe at 2.9 Å"], "other_endings": [], "bonding": "shortest distance across 1.90 Å (Y–O, the film's atom first); contacts within 1.17 times their covalent radii and 0.7 Å of both atoms' shortest: Y–O 8.4 per nm² at 1.90–2.16 Å", "structure": {"cell_A": [[3.79, 7.581, 0.0], [-7.581, 3.79, 0.0], [0.0, 0.0, 48.0]], "symbols": "O Ba O O Ba O O Ba O O Ba O O Ba O O Ba O O Ba O O Ba O O Ba O O Ba O O Ba O O Ba O O Ba O O Ba O O Ba O O Ba O O Ba O O Ba O O Ba O O Ba O O Ba O O Ba O O Ba O O Ba O O Ba O O Ba O O Ba O O Ba O O Ba O O Ba O Y Se Y Se Y Se Y Se Y Se Y Se Y Se Y Se Y Se Y Se Y Se Y Se Y Se Y Se Y Se Y Se Y Se Y Se Y Se Y Se", "substrate_atoms": 90, "positions_from_the_learned_potential_A": [[-0.0, 7.57, 7.16], [-1.9, 5.67, 7.92], [-3.8, 3.78, 8.65], [-1.9, 5.69, 10.56], [-3.79, 3.78, 11.3], [-1.9, 5.69, 12.03], [-0.0, 7.58, 13.95], [-1.9, 5.69, 14.7], [-3.79, 3.79, 15.44], [-1.9, 5.69, 17.36], [-3.79, 3.79, 18.1], [-1.9, 5.69, 18.85], [-0.0, 7.58, 20.76], [-1.89, 5.68, 21.57], [-3.83, 3.69, 22.24], [-1.83, 5.57, 24.06], [-3.71, 4.07, 24.78], [-2.34, 6.2, 26.87], [-3.79, 3.78, 7.16], [-1.9, 9.46, 7.92], [-3.8, 7.57, 8.65], [-1.9, 9.48, 10.56], [-3.79, 7.57, 11.3], [-1.9, 9.48, 12.03], [-3.79, 3.79, 13.95], [-1.9, 9.48, 14.7], [-3.79, 7.58, 15.44], [-1.9, 9.48, 17.36], [-3.79, 7.58, 18.1], [-1.9, 9.48, 18.85], [-3.79, 3.79, 20.76], [-1.93, 9.46, 21.39], [-3.74, 7.63, 22.26], [-1.73, 9.48, 25.23], [-4.0, 7.63, 25.2], [-0.86, 9.47, 26.41], [-3.79, 7.57, 7.16], [-5.69, 5.67, 7.92], [3.78, 7.57, 8.65], [-5.69, 5.69, 10.56], [3.79, 7.57, 11.3], [-5.69, 5.69, 12.03], [-3.79, 7.58, 13.95], [-5.69, 5.69, 14.7], [-7.58, 3.79, 15.44], [-5.69, 5.69, 17.36], [0.0, 0.0, 18.1], [-5.69, 5.69, 18.85], [-3.79, 7.58, 20.76], [-5.66, 5.71, 21.49], [-7.55, 3.83, 22.25], [-5.74, 5.69, 24.1], [3.68, 7.6, 24.89], [-5.71, 5.56, 25.58], [-3.79, 11.36, 7.16], [1.89, 5.67, 7.92], [-0.01, 3.78, 8.65], [1.89, 5.69, 10.56], [-0.0, 3.78, 11.3], [1.9, 5.69, 12.03], [3.79, 7.58, 13.95], [1.9, 5.69, 14.7], [0.0, 3.79, 15.44], [1.9, 5.69, 17.36], [0.0, 3.79, 18.1], [1.9, 5.69, 18.85], [3.79, 7.58, 20.76], [1.89, 5.68, 21.68], [-0.02, 3.68, 22.24], [1.93, 5.81, 24.25], [0.13, 3.8, 24.89], [1.64, 4.39, 26.96], [-0.0, 3.78, 7.16], [-1.9, 1.88, 7.92], [-0.01, 7.57, 8.65], [-1.9, 1.9, 10.56], [-0.0, 7.57, 11.3], [-1.9, 1.9, 12.03], [-0.0, 3.79, 13.95], [-1.9, 1.9, 14.7], [0.0, 7.58, 15.44], [-1.9, 1.9, 17.36], [0.0, 7.58, 18.1], [-1.9, 1.9, 18.85], [-0.0, 3.79, 20.76], [-1.89, 1.89, 21.41], [-0.01, 7.71, 22.25], [-1.9, 2.12, 25.34], [-0.28, 7.18, 24.87], [2.84, 7.95, 27.37], [-0.39, 0.39, 40.5], [-5.12, 5.13, 40.84], [-5.12, 5.13, 37.9], [-0.38, 0.4, 37.8], [-0.38, 0.4, 35.02], [-5.12, 5.13, 35.02], [-5.08, 5.14, 32.15], [-0.38, 0.39, 32.14], [-0.11, 0.25, 29.14], [-5.08, 5.23, 29.34], [1.51, 4.18, 40.5], [-3.23, 8.92, 40.84], [-3.23, 8.92, 37.9], [1.51, 4.19, 37.8], [1.51, 4.19, 35.02], [-3.23, 8.92, 35.02], [-3.21, 8.88, 32.18], [1.49, 4.19, 32.16], [1.56, 4.25, 28.86], [-3.24, 8.87, 29.4], [-4.18, 2.29, 40.5], [-1.33, 3.24, 40.84], [-1.33, 3.24, 37.9], [-4.17, 2.29, 37.8], [-4.17, 2.29, 35.02], [-1.33, 3.24, 35.02], [-1.38, 3.25, 32.16], [-4.18, 2.3, 32.14], [-2.63, 1.71, 27.19], [-1.24, 3.25, 29.32], [-2.28, 6.08, 40.5], [0.56, 7.03, 40.84], [0.57, 7.03, 37.9], [-2.28, 6.08, 37.8], [-2.28, 6.08, 35.02], [0.56, 7.03, 35.02], [0.52, 7.05, 32.15], [-2.28, 6.07, 32.13], [-2.27, 6.14, 28.78], [0.56, 7.01, 29.39]], "relaxed_positions_A": [[-0.0, 7.57, 7.16], [-1.9, 5.67, 7.92], [-3.8, 3.78, 8.65], [-1.9, 5.69, 10.56], [-3.79, 3.78, 11.3], [-1.9, 5.69, 12.03], [0.0, 7.58, 13.95], [-1.9, 5.69, 14.7], [-3.79, 3.79, 15.44], [-1.9, 5.69, 17.36], [-3.79, 3.79, 18.1], [-1.9, 5.69, 18.85], [0.0, 7.58, 20.76], [-1.89, 5.67, 21.55], [-3.83, 3.68, 22.23], [-1.81, 5.56, 24.05], [-3.72, 4.09, 24.78], [-2.38, 6.15, 26.88], [-3.79, 3.78, 7.16], [-1.9, 9.46, 7.92], [-3.8, 7.57, 8.65], [-1.9, 9.48, 10.56], [-3.79, 7.57, 11.3], [-1.9, 9.48, 12.03], [-3.79, 3.79, 13.95], [-1.9, 9.48, 14.7], [-3.79, 7.58, 15.44], [-1.9, 9.48, 17.36], [-3.79, 7.58, 18.1], [-1.9, 9.48, 18.85], [-3.79, 3.79, 20.76], [-1.93, 9.46, 21.39], [-3.74, 7.62, 22.26], [-1.76, 9.48, 25.24], [-4.01, 7.65, 25.17], [-0.84, 9.47, 26.38], [-3.79, 7.57, 7.16], [-5.69, 5.67, 7.92], [3.78, 7.57, 8.65], [-5.69, 5.69, 10.56], [3.79, 7.57, 11.3], [-5.69, 5.69, 12.03], [-3.79, 7.58, 13.95], [-5.69, 5.69, 14.7], [-7.58, 3.79, 15.44], [-5.69, 5.69, 17.36], [0.0, 0.0, 18.1], [-5.69, 5.69, 18.85], [-3.79, 7.58, 20.76], [-5.65, 5.71, 21.48], [-7.55, 3.82, 22.24], [-5.73, 5.69, 24.1], [3.71, 7.61, 24.86], [-5.72, 5.58, 25.58], [-3.79, 11.36, 7.16], [1.89, 5.67, 7.92], [-0.01, 3.78, 8.65], [1.89, 5.69, 10.56], [-0.0, 3.78, 11.3], [1.9, 5.69, 12.03], [3.79, 7.58, 13.95], [1.9, 5.69, 14.7], [0.0, 3.79, 15.44], [1.9, 5.69, 17.36], [0.0, 3.79, 18.1], [1.9, 5.69, 18.85], [3.79, 7.58, 20.76], [1.89, 5.68, 21.65], [-0.02, 3.68, 22.24], [1.93, 5.8, 24.24], [0.12, 3.82, 24.85], [1.6, 4.38, 26.96], [-0.0, 3.78, 7.16], [-1.9, 1.88, 7.92], [-0.01, 7.57, 8.65], [-1.9, 1.9, 10.56], [-0.0, 7.57, 11.3], [-1.9, 1.9, 12.03], [0.0, 3.79, 13.95], [-1.9, 1.9, 14.7], [0.0, 7.58, 15.44], [-1.9, 1.9, 17.36], [0.0, 7.58, 18.1], [-1.9, 1.9, 18.85], [0.0, 3.79, 20.76], [-1.89, 1.9, 21.41], [-0.01, 7.69, 22.24], [-1.9, 2.11, 25.31], [-0.26, 7.21, 24.81], [2.84, 7.95, 27.34], [-0.39, 0.39, 40.47], [-5.13, 5.13, 40.81], [-5.13, 5.13, 37.88], [-0.39, 0.4, 37.77], [-0.39, 0.39, 34.99], [-5.13, 5.13, 34.99], [-5.08, 5.13, 32.14], [-0.38, 0.39, 32.11], [-0.13, 0.23, 29.12], [-5.1, 5.23, 29.36], [1.5, 4.18, 40.47], [-3.23, 8.92, 40.81], [-3.23, 8.92, 37.88], [1.51, 4.19, 37.77], [1.5, 4.18, 34.99], [-3.23, 8.92, 34.99], [-3.2, 8.88, 32.16], [1.49, 4.18, 32.15], [1.53, 4.24, 28.86], [-3.26, 8.85, 29.39], [-4.18, 2.29, 40.47], [-1.34, 3.23, 40.81], [-1.34, 3.24, 37.88], [-4.18, 2.29, 37.77], [-4.18, 2.29, 34.99], [-1.34, 3.24, 34.99], [-1.38, 3.24, 32.14], [-4.18, 2.29, 32.12], [-2.63, 1.72, 27.16], [-1.25, 3.25, 29.32], [-2.29, 6.08, 40.47], [0.56, 7.02, 40.81], [0.56, 7.03, 37.88], [-2.28, 6.08, 37.77], [-2.29, 6.08, 34.99], [0.56, 7.03, 34.99], [0.52, 7.05, 32.14], [-2.28, 6.06, 32.11], [-2.27, 6.12, 28.78], [0.55, 7.0, 29.39]], "largest_force_eV_per_A": 0.021}, "notes_on_the_results": {"warnings": ["The joined cell has rearranged, moving an atom of O in BaO₂ by 2.5 Å and an atom of Y in YSe by 2.7 Å, and another search could end elsewhere.", "The crystals have begun to react or mix, and the values include that. These atoms have lost at least half of their shortest bonds to their own crystal, and are bonded to the other: 4 O of BaO₂ (from O to Y) and 1 Y of YSe (from Se to O)."]}, "run_times": ["structure search with the learned potential PET-MAD and D3 (130 atoms): 330 s on 16 vCPUs (AMD EPYC).", "r²SCAN+rVV10 potentials and edges of a bulk crystal in our DFT code (3 atoms): 4 s on 16 vCPUs (Intel Xeon).", "HSE06 band edges of a bulk crystal in our DFT code (3 atoms): 8 s on 16 vCPUs (AMD EPYC).", "r²SCAN+rVV10 relaxation of a slab in our DFT code, 3 runs (40 to 130 atoms): 14 to 449 s each on 16 vCPUs (AMD EPYC, Intel Xeon).", "r²SCAN+rVV10 single point of a slab in our DFT code, 3 runs (40 to 130 atoms): 23 to 332 s each on 16 vCPUs (AMD EPYC)."]}